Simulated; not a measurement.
{"subject": "Diffusion of N as an interstitial along the (103)[010] symmetric tilt boundary of WSi2 (C11b)", "series": ["Interstitials diffusing along the (103)[010] symmetric tilt boundary of WSi2 (C11b), in which the moving element changes", "Diffusion of N as an interstitial along grain boundaries of WSi2 (C11b), in which the boundary changes"], "method": "Plane-wave PAW r²SCAN, at a cutoff of 510 eV, with no spin–orbit coupling, zero-point energy, tunnelling or entropy. The periodic cell has 210 sites and one defect, 10.1 Å from its images. Its size is fixed, as are the atoms at its second boundary, 14.2 Å away. The perfect crystal's cell has 81 sites, and meshes that are about as dense. The perfect crystal's lowest form was also relaxed in r²SCAN in a cell of 432 sites. That changes its lowest energy by -0.07 eV in r²SCAN, -0.06 eV in PBEsol and -0.06 eV in RPBE, and the segregation energies count from there. The perfect crystal's barriers are still the smaller cell's. A learned potential proposed the defect's forms and the hops between them, some of several atoms at once, within about 4.5 Å of the boundary. An optimiser of ours then relaxed on r²SCAN's forces the forms that might be lowest, and the forms and saddles of the lowest routes, aiming at 0.03 eV/Å, on 4 k-points and with a Gaussian smearing of 0.25 eV. Those runs had no spin. Hops in which atoms pass from site to site in a ring round the cell, or that take an antisite about half its width from the rest of the defect, were left out. Each relaxed hop was traced from end to end, in steps that move no atom by more than about 1 Å, so a short one may have no points but its ends and its top. No frequencies were calculated. Each energy is a single point on 19 k-points, with a search for lower electronic states, extrapolated from a smearing of 0.15 eV. There the program solves a few k-points and interpolates to the rest, and the search's trials take a coarser mesh. The other methods are such single points on r²SCAN's deciding structures, on 19 k-points, scaled to their own volume of WSi2: PBEsol (480 eV, lengths × 0.9988) and RPBE (480 eV, lengths × 1.011). Lengths, charges and moments are r²SCAN's. A route is a chain of hops that carries N on without end, at least partly along the named direction, and its migration barrier is its highest point over that defect's lowest form. Each migration barrier counts from the lowest state in its own cell, so where the boundary binds the mover it can have a higher one than the crystal and still carry more.", "known_errors": "In random cases without a gap, a second search, twice as hard and on another potential, changed the easiest direction's value by 0.03 eV on average (2% of the mean value), and by over 0.1 eV in 4 of 32, and the other direction's by 0.02 eV on average (1% of the mean value), and by over 0.1 eV in 3 of 32. In tests, mostly of metals' grain boundaries, a new search in a cell of about twice the area changed the easiest direction's value by 0.15 eV on average (8% of the mean value), and by over 0.1 eV in 7 of 12, and the other direction's by 0.13 eV on average (6% of the mean value), and by over 0.1 eV in 3 of 11. One ordered boundary or interface at 0 K isn't a real one, which is more disordered and has many routes. In MoSi2 and WSi2 a defect's energy can converge slowly with the cell's size. So a weak binding's sign may differ at a lower coverage. ", "lab_check": "Too few measurements could be compared to pass or fail our migration barriers in conducting compounds. The mean error of r²SCAN was 1.56 eV for 3 loosely measured activation energies of guests in films of TiN (205% of their size, with all of ours too high). Such measurements disagree widely, and a film may have open gaps between its grains.", "clean_boundary": {"method": "r²SCAN", "crystal": "C11b", "disorientation_deg": 78.16, "energy_J_m2": 0.89, "excess_volume_A": 0.03, "work_of_separation_J_m2": 4.23, "roomiest_hole_radius_A": 1.75, "roomiest_hole_radius_in_the_bulk_A": 1.74, "repeat_in_coincidence_cells": 1, "found_by": "A search of 1,704 trials on interatomic potentials, ranked by the learned PET-MAD, varied the grains' slide, the boundary's number of atoms and its repeat, at the crystal's composition. r²SCAN relaxed the lowest candidates, and this is the lowest of those that ended soundly, or the simplest that ties with it."}, "in_the_perfect_crystal": [{"defect": "N as an interstitial", "searched": {"PET-MAD": {"starts": 34, "forms": 4, "paths": 74}, "r²SCAN": {"forms": 3, "paths": 3}}, "forms": [{"form": "A", "N": {"neighbours_A": {"Si": [1.76, 1.76], "W": [2.04, 2.04]}, "next_atom_beyond_those_A": 2.51, "Voronoi_volume_A3": 8.5, "Bader_charge_e": -2.2}, "over_the_lowest_form_eV": {"r²SCAN": 0.0}}, {"form": "B", "N": {"neighbours_A": {"Si": [1.72, 1.72], "W": [1.98]}, "next_atom_beyond_those_A": 2.37, "Voronoi_volume_A3": 9.6, "Bader_charge_e": -2.15}, "over_the_lowest_form_eV": {"r²SCAN": 0.58}}, {"form": "C", "N": {"neighbours_A": {"Si": [1.73, 1.73], "W": [2.02, 2.03]}, "next_atom_beyond_those_A": 2.78, "Voronoi_volume_A3": 9.3, "Bader_charge_e": -2.15}, "over_the_lowest_form_eV": {"r²SCAN": 0.6}}], "main_hops": [{"hop": 1, "between_forms": ["B", "C"], "atoms_that_move_A": [["N", 0.56]], "N_at_the_top": {"neighbours_A": {"Si": [1.72, 1.72], "W": [1.98, 2.17]}, "next_atom_beyond_those_A": 2.71, "Voronoi_volume_A3": 9.6, "Bader_charge_e": -2.14}, "top_over_its_two_ends_eV": {"r²SCAN": [0.06, 0.04]}, "top_over_the_lowest_form_eV": {"r²SCAN": 0.64}}, {"hop": 2, "between_forms": ["B", "B"], "atoms_that_move_A": [["N", 0.85]], "N_at_the_top": {"neighbours_A": {"Si": [1.72, 1.72], "W": [1.98, 2.18]}, "next_atom_beyond_those_A": 2.69, "Voronoi_volume_A3": 9.6, "Bader_charge_e": -2.14}, "top_over_its_two_ends_eV": {"r²SCAN": [0.06, 0.06]}, "top_over_the_lowest_form_eV": {"r²SCAN": 0.64}}, {"hop": 3, "between_forms": ["C", "A"], "atoms_that_move_A": [["N", 1.19]], "N_at_the_top": {"neighbours_A": {"Si": [1.74, 1.96], "W": [1.97, 1.97]}, "next_atom_beyond_those_A": 2.37, "Voronoi_volume_A3": 8.9, "Bader_charge_e": -2.04}, "top_over_its_two_ends_eV": {"r²SCAN": [0.28, 0.89]}, "top_over_the_lowest_form_eV": {"r²SCAN": 0.89}}], "lowest_route_in_any_direction": {"hops_in_a_repeat": 5, "repeat_A": 3.21, "highest_hop": 3, "migration_barrier_eV": {"r²SCAN": 0.89, "PBEsol": 0.86, "RPBE": 0.81}}}], "at_the_boundary": [{"defect": "N as an interstitial", "searched": {"PET-MAD": {"starts": 92, "forms": 32, "paths": 593}, "r²SCAN": {"forms": 7, "paths": 10, "further_tops_looked_at": 20}}, "forms": [{"form": "A", "N": {"height_A": 1.13, "neighbours_A": {"Si": [1.74, 1.79]}, "next_atom_beyond_those_A": 2.12, "Voronoi_volume_A3": 8.7, "Bader_charge_e": -2.21}, "over_the_lowest_form_eV": {"r²SCAN": 0.0}}, {"form": "B", "N": {"height_A": 0.04, "neighbours_A": {"Si": [1.69, 1.88, 1.88], "W": [2.2, 2.25]}, "next_atom_beyond_those_A": 3.0, "Voronoi_volume_A3": 9.1, "Bader_charge_e": -2.32}, "over_the_lowest_form_eV": {"r²SCAN": 0.14}}, {"form": "C", "N": {"height_A": 0.55, "neighbours_A": {"Si": [1.72, 1.79, 1.79], "W": [2.02]}, "next_atom_beyond_those_A": 2.66, "Voronoi_volume_A3": 8.6, "Bader_charge_e": -2.38}, "over_the_lowest_form_eV": {"r²SCAN": 0.43}}, {"form": "D", "N": {"height_A": 1.43, "neighbours_A": {"Si": [1.73, 1.77], "W": [2.04, 2.04]}, "next_atom_beyond_those_A": 2.63, "Voronoi_volume_A3": 9.4, "Bader_charge_e": -2.12}, "over_the_lowest_form_eV": {"r²SCAN": 1.28}}, {"form": "E", "N": {"height_A": 0.7, "neighbours_A": {"Si": [1.71, 1.73], "W": [2.04, 2.05]}, "next_atom_beyond_those_A": 2.85, "Voronoi_volume_A3": 9.5, "Bader_charge_e": -2.14}, "over_the_lowest_form_eV": {"r²SCAN": 1.47}}, {"form": "F", "N": {"height_A": 0.66, "neighbours_A": {"Si": [1.75, 1.78], "W": [2.05, 2.05]}, "next_atom_beyond_those_A": 2.52, "Voronoi_volume_A3": 8.8, "Bader_charge_e": -2.19}, "over_the_lowest_form_eV": {"r²SCAN": 1.76}}], "main_hops": [{"hop": 1, "between_forms": ["B", "A"], "atoms_that_move_A": [["N", 1.99]], "N_at_the_top": {"height_A": 0.47, "neighbours_A": {"Si": [1.65, 1.78], "W": [2.01]}, "next_atom_beyond_those_A": 2.36, "Voronoi_volume_A3": 9.3, "Bader_charge_e": -2.12}, "top_over_its_two_ends_eV": {"r²SCAN": [0.65, 0.79]}, "top_over_the_lowest_form_eV": {"r²SCAN": 0.79}}, {"hop": 2, "between_forms": ["A", "D"], "atoms_that_move_A": [["N", 1.11]], "N_at_the_top": {"height_A": 1.38, "neighbours_A": {"Si": [1.73, 1.85], "W": [2.02, 2.02]}, "next_atom_beyond_those_A": 2.49, "Voronoi_volume_A3": 9.2, "Bader_charge_e": -2.09}, "top_over_its_two_ends_eV": {"r²SCAN": [1.31, 0.04]}, "top_over_the_lowest_form_eV": {"r²SCAN": 1.31}}, {"hop": 3, "between_forms": ["E", "D"], "atoms_that_move_A": [["N", 1.44]], "N_at_the_top": {"height_A": 1.01, "neighbours_A": {"Si": [1.71, 1.74]}, "next_atom_beyond_those_A": 2.14, "Voronoi_volume_A3": 9.4, "Bader_charge_e": -2.19}, "top_over_its_two_ends_eV": {"r²SCAN": [0.19, 0.38]}, "top_over_the_lowest_form_eV": {"r²SCAN": 1.66}}, {"hop": 4, "between_forms": ["F", "C"], "atoms_that_move_A": [["N", 1.91]], "N_at_the_top": {"height_A": 0.9, "neighbours_A": {"Si": [1.66, 1.75], "W": [1.97]}, "next_atom_beyond_those_A": 2.26, "Voronoi_volume_A3": 9.3, "Bader_charge_e": -2.18}, "top_over_its_two_ends_eV": {"r²SCAN": [0.09, 1.43]}, "top_over_the_lowest_form_eV": {"r²SCAN": 1.85}}, {"hop": 5, "between_forms": ["E", "F"], "atoms_that_move_A": [["N", 1.36]], "N_at_the_top": {"height_A": 0.65, "neighbours_A": {"Si": [1.75, 2.0, 2.19], "W": [1.98, 1.98]}, "next_atom_beyond_those_A": 2.73, "Voronoi_volume_A3": 8.7, "Bader_charge_e": -2.08}, "top_over_its_two_ends_eV": {"r²SCAN": [0.72, 0.43]}, "top_over_the_lowest_form_eV": {"r²SCAN": 2.19}}], "lowest_route_along_[010]": {"hops_in_a_repeat": 3, "repeat_A": {"[010]": 3.21, "[-301]": 0.0}, "highest_hop": 1, "migration_barrier_eV": {"r²SCAN": 0.79, "PBEsol": 0.9, "RPBE": 0.78}}, "lowest_route_along_[-301]": {"hops_in_a_repeat": 5, "repeat_A": {"[010]": 1.61, "[-301]": 6.2}, "highest_hop": 5, "migration_barrier_eV": {"r²SCAN": 2.19, "PBEsol": 1.99, "RPBE": 1.89}}}], "result": {"in the perfect crystal": {"migration_barrier_eV": {"r²SCAN": 0.89, "PBEsol": 0.86, "RPBE": 0.81}}, "along [010]": {"migration_barrier_eV": {"r²SCAN": 0.79, "PBEsol": 0.9, "RPBE": 0.78}}, "along [-301]": {"migration_barrier_eV": {"r²SCAN": 2.19, "PBEsol": 1.99, "RPBE": 1.89}}, "segregation_energy_eV_negative_if_bound": {"r²SCAN": -1.43, "PBEsol": -1.37, "RPBE": -1.29}, "easiest_top_over_the_lowest_state_in_the_perfect_crystal_eV": {"r²SCAN": -0.64, "PBEsol": -0.47, "RPBE": -0.51}, "easiest_direction_less_the_perfect_crystal_eV": {"r²SCAN": -0.1, "PBEsol": 0.05, "RPBE": -0.03}, "agreement": "In r²SCAN the migration barrier is lower along the boundary. In PBEsol and RPBE the difference is within 0.05 eV of zero. They span 0.15 eV, or 150% of the largest.", "with_the_segregation_energy_counted": {"about": "That difference plus the segregation energy is the change in the activation energy of the flux that this defect carries, while it's dilute and in equilibrium with the perfect crystal. A strongly bound one soon fills its sites, and then gains less. Another defect may carry more.", "easiest_direction_less_the_perfect_crystal_eV": {"r²SCAN": -1.53, "PBEsol": -1.32, "RPBE": -1.32}, "agreement": "The methods agree on the sign. In r²SCAN, PBEsol and RPBE that flux has a lower activation energy along the boundary. They span 0.21 eV, or 14% of the largest."}, "log10_rates": {"about": "The common logarithm of (kT/h) exp(−E/kT), per second, with that migration barrier as E. The prefactor is assumed, and entropies and correlation are left out, so it may be off by a few powers of ten. It's for a defect that is already there.", "at_100_C": {"easiest direction": {"r²SCAN": 2.2, "PBEsol": 0.7, "RPBE": 2.4, "spread": 1.7}, "perfect crystal": {"r²SCAN": 0.9, "PBEsol": 1.3, "RPBE": 2.0, "spread": 1.1}}, "at_400_C": {"easiest direction": {"r²SCAN": 7.2, "PBEsol": 6.4, "RPBE": 7.3, "spread": 0.9}, "perfect crystal": {"r²SCAN": 6.5, "PBEsol": 6.7, "RPBE": 7.1, "spread": 0.6}}}}, "structures": {"of": "N as an interstitial, at the boundary, relaxed in r²SCAN", "cell_A": [[8.029, -6.1993, 0.0], [8.029, 6.1993, 0.0], [0.0, 0.0, 28.3494]], "boundary_at_z_A": 14.17, "symbols": "Si W Si Si W Si Si W Si Si W Si Si W Si Si Si W Si W Si Si W Si Si W Si Si W Si W Si Si Si W Si Si Si W Si W Si Si W Si Si W Si Si W Si W Si Si Si Si W Si W Si Si W Si Si W Si Si W Si W Si Si Si W Si Si Si W Si W Si Si W Si Si W Si Si W Si W Si Si Si Si W Si W Si Si W Si Si W Si Si W Si W Si Si Si W Si Si Si W Si W Si Si W Si Si W Si Si W Si W Si Si Si Si W Si W Si Si W Si Si W Si Si W Si W Si Si Si W Si Si Si W Si W Si Si W Si Si W Si Si W Si W Si Si Si Si W Si W Si Si W Si Si W Si Si W Si W Si Si Si W Si Si Si W Si W Si Si W Si Si W Si Si W Si W Si Si N", "lowest_form_A": [[0.0, 0.5, 0.0], [1.61, 2.52, 0.0], [0.0, 4.56, 0.0], [3.21, 0.5, 0.0], [4.82, 2.52, 0.0], [3.21, 4.56, 0.0], [6.42, 0.5, 0.0], [8.03, 2.52, 0.0], [6.42, 4.56, 0.0], [9.64, 0.5, 0.0], [11.24, 2.52, 0.0], [9.64, 4.56, 0.0], [12.85, 0.5, 0.0], [14.45, 2.52, 0.0], [12.85, 4.56, 0.0], [1.62, 4.17, 2.02], [0.01, 2.09, 2.03], [1.63, 0.02, 2.04], [1.62, 5.79, 4.04], [0.01, 3.74, 4.05], [1.62, 1.68, 4.06], [1.61, 3.3, 6.06], [0.01, 1.24, 6.07], [0.01, 5.38, 6.08], [1.62, 0.8, 8.08], [1.61, 4.94, 8.09], [0.01, 2.88, 8.11], [0.01, 4.51, 10.11], [1.6, 2.44, 10.15], [0.01, 0.35, 10.11], [0.01, 6.19, 12.11], [1.64, 4.14, 12.16], [0.0, 2.15, 12.17], [1.62, 5.75, 14.17], [0.0, 3.72, 14.18], [1.69, 1.72, 14.28], [-0.01, 2.06, 16.23], [1.61, 4.16, 16.22], [-0.01, 6.21, 16.23], [-0.01, 0.43, 18.25], [1.6, 2.5, 18.24], [-0.01, 4.55, 18.25], [-0.01, 2.92, 20.25], [1.6, 4.98, 20.26], [1.6, 0.84, 20.28], [-0.01, 5.41, 22.28], [-0.01, 1.27, 22.28], [1.6, 3.33, 22.3], [1.6, 1.7, 24.29], [-0.01, 3.76, 24.3], [1.59, 5.81, 24.31], [1.58, 0.04, 26.31], [-0.01, 2.1, 26.32], [1.59, 4.18, 26.33], [4.83, 4.17, 2.02], [3.22, 2.09, 2.03], [4.84, 0.02, 2.04], [4.83, 5.79, 4.04], [3.22, 3.74, 4.04], [4.83, 1.68, 4.06], [4.82, 3.3, 6.05], [3.22, 1.24, 6.07], [3.22, 5.38, 6.07], [4.83, 0.8, 8.07], [4.81, 4.94, 8.07], [3.22, 2.88, 8.1], [3.21, 4.5, 10.1], [4.81, 2.44, 10.1], [3.24, 0.39, 10.08], [3.21, 6.19, 12.11], [4.8, 4.1, 12.12], [3.21, 2.03, 12.16], [4.84, 5.76, 14.16], [3.24, 3.74, 14.19], [4.82, 1.65, 14.17], [3.23, 2.08, 16.24], [4.83, 4.16, 16.21], [3.21, 6.21, 16.23], [3.21, 0.44, 18.25], [4.82, 2.5, 18.25], [3.21, 4.55, 18.25], [3.2, 2.92, 20.26], [4.81, 4.98, 20.27], [4.81, 0.84, 20.27], [3.2, 5.41, 22.28], [3.2, 1.27, 22.28], [4.81, 3.33, 22.3], [4.81, 1.7, 24.3], [3.2, 3.76, 24.3], [4.81, 5.82, 24.31], [4.8, 0.04, 26.31], [3.2, 2.1, 26.32], [4.81, 4.18, 26.33], [8.04, 4.17, 2.02], [6.43, 2.09, 2.02], [8.05, 0.02, 2.04], [8.04, 5.79, 4.04], [6.43, 3.74, 4.04], [8.04, 1.68, 4.06], [8.04, 3.3, 6.06], [6.44, 1.24, 6.06], [6.43, 5.38, 6.07], [8.04, 0.81, 8.08], [8.04, 4.94, 8.08], [6.43, 2.88, 8.1], [6.4, 4.51, 10.08], [8.04, 2.46, 10.11], [6.43, 0.4, 10.11], [6.3, 6.1, 12.05], [8.03, 4.09, 12.12], [6.42, 2.04, 12.14], [8.03, 5.7, 14.4], [6.44, 3.72, 14.18], [8.03, 1.66, 14.17], [6.41, 2.06, 16.2], [8.02, 4.1, 16.26], [6.42, 6.22, 16.26], [6.42, 0.43, 18.24], [8.02, 2.49, 18.25], [6.41, 4.55, 18.27], [6.42, 2.92, 20.26], [8.02, 4.98, 20.27], [8.02, 0.84, 20.27], [6.41, 5.41, 22.28], [6.41, 1.27, 22.28], [8.02, 3.33, 22.3], [8.02, 1.7, 24.3], [6.41, 3.76, 24.3], [8.02, 5.82, 24.31], [8.01, 0.04, 26.31], [6.41, 2.1, 26.32], [8.02, 4.18, 26.33], [11.25, 4.17, 2.02], [9.65, 2.09, 2.03], [11.26, 0.02, 2.04], [11.25, 5.79, 4.04], [9.65, 3.74, 4.04], [11.25, 1.68, 4.06], [11.26, 3.3, 6.05], [9.64, 1.24, 6.06], [9.65, 5.38, 6.07], [11.25, 0.8, 8.07], [11.26, 4.94, 8.07], [9.65, 2.88, 8.1], [9.67, 4.51, 10.08], [11.26, 2.44, 10.1], [9.64, 0.4, 10.11], [9.78, 6.1, 12.05], [11.27, 4.1, 12.13], [9.65, 2.04, 12.14], [11.22, 5.76, 14.16], [9.62, 3.72, 14.18], [11.24, 1.65, 14.17], [9.63, 2.06, 16.2], [11.22, 4.16, 16.21], [9.62, 6.22, 16.27], [9.63, 0.43, 18.24], [11.22, 2.49, 18.25], [9.63, 4.55, 18.27], [9.62, 2.92, 20.26], [11.23, 4.98, 20.27], [11.23, 0.84, 20.27], [9.62, 5.41, 22.28], [9.62, 1.27, 22.28], [11.23, 3.33, 22.3], [11.23, 1.7, 24.3], [9.62, 3.76, 24.3], [11.23, 5.82, 24.31], [11.22, 0.04, 26.31], [9.62, 2.1, 26.32], [11.23, 4.18, 26.33], [14.46, 4.17, 2.02], [12.86, 2.09, 2.03], [14.47, 0.02, 2.04], [14.46, 5.79, 4.04], [12.86, 3.74, 4.04], [14.46, 1.68, 4.06], [14.47, 3.3, 6.06], [12.86, 1.24, 6.07], [12.86, 5.38, 6.07], [14.46, 0.8, 8.08], [14.47, 4.94, 8.09], [12.86, 2.88, 8.1], [12.86, 4.5, 10.1], [14.47, 2.44, 10.15], [12.83, 0.39, 10.08], [12.86, 6.19, 12.12], [14.43, 4.14, 12.16], [12.86, 2.03, 12.16], [14.44, 5.75, 14.18], [12.82, 3.74, 14.19], [14.36, 1.73, 14.27], [12.81, 2.08, 16.24], [14.44, 4.16, 16.22], [12.82, 6.21, 16.23], [12.83, 0.44, 18.25], [14.44, 2.5, 18.24], [12.83, 4.55, 18.25], [12.84, 2.92, 20.26], [14.44, 4.98, 20.26], [14.44, 0.84, 20.28], [12.84, 5.41, 22.28], [12.83, 1.27, 22.28], [14.44, 3.33, 22.3], [14.44, 1.7, 24.29], [12.84, 3.76, 24.3], [14.44, 5.81, 24.31], [14.43, 0.04, 26.31], [12.84, 2.1, 26.32], [14.44, 4.18, 26.33], [0.01, 0.59, 13.05]], "top_of_the_easiest_route_A": [[0.0, 0.5, 0.0], [1.61, 2.52, 0.0], [0.0, 4.56, 0.0], [3.21, 0.5, 0.0], [4.82, 2.52, 0.0], [3.21, 4.56, 0.0], [6.42, 0.5, 0.0], [8.03, 2.52, 0.0], [6.42, 4.56, 0.0], [9.64, 0.5, 0.0], [11.24, 2.52, 0.0], [9.64, 4.56, 0.0], [12.85, 0.5, 0.0], [14.45, 2.52, 0.0], [12.85, 4.56, 0.0], [1.62, 4.18, 2.02], [0.01, 2.1, 2.02], [1.63, 0.04, 2.04], [1.62, 5.81, 4.04], [0.01, 3.76, 4.04], [1.62, 1.7, 4.05], [1.62, 3.33, 6.05], [0.01, 1.27, 6.06], [0.02, 5.41, 6.07], [1.62, 0.84, 8.06], [1.62, 4.98, 8.07], [0.02, 2.92, 8.08], [0.01, 4.56, 10.08], [1.62, 2.5, 10.07], [0.02, 0.42, 10.08], [0.02, 6.21, 12.1], [1.62, 4.2, 12.09], [-0.06, 2.07, 12.04], [1.6, 5.77, 14.18], [-0.05, 3.79, 14.16], [1.6, 2.03, 13.69], [-0.04, 2.02, 16.22], [1.58, 4.11, 16.2], [-0.03, 6.18, 16.24], [-0.02, 0.39, 18.28], [1.58, 2.47, 18.25], [-0.02, 4.51, 18.25], [-0.02, 2.89, 20.26], [1.59, 4.95, 20.27], [1.59, 0.81, 20.29], [-0.02, 5.38, 22.28], [-0.02, 1.25, 22.29], [1.59, 3.3, 22.3], [1.59, 1.68, 24.3], [-0.01, 3.74, 24.31], [1.59, 5.79, 24.31], [1.58, 0.03, 26.32], [-0.01, 2.09, 26.32], [1.59, 4.17, 26.33], [4.83, 4.18, 2.02], [3.22, 2.1, 2.02], [4.84, 0.04, 2.04], [4.83, 5.81, 4.04], [3.23, 3.76, 4.04], [4.83, 1.7, 4.05], [4.83, 3.33, 6.05], [3.23, 1.27, 6.06], [3.23, 5.41, 6.07], [4.84, 0.84, 8.06], [4.84, 4.98, 8.08], [3.23, 2.92, 8.08], [3.23, 4.55, 10.08], [4.84, 2.49, 10.09], [3.23, 0.42, 10.08], [3.24, 6.2, 12.11], [4.85, 4.16, 12.14], [3.31, 2.06, 12.05], [4.83, 5.75, 14.18], [3.22, 3.74, 14.17], [4.8, 1.65, 14.17], [3.2, 2.04, 16.26], [4.81, 4.12, 16.22], [3.19, 6.18, 16.23], [3.2, 0.38, 18.28], [4.8, 2.45, 18.24], [3.19, 4.52, 18.25], [3.19, 2.89, 20.26], [4.8, 4.94, 20.27], [4.8, 0.81, 20.28], [3.2, 5.38, 22.28], [3.2, 1.25, 22.29], [4.8, 3.3, 22.3], [4.8, 1.68, 24.3], [3.2, 3.74, 24.31], [4.8, 5.79, 24.31], [4.8, 0.03, 26.32], [3.2, 2.09, 26.32], [4.8, 4.17, 26.33], [8.04, 4.18, 2.02], [6.44, 2.1, 2.02], [8.05, 0.04, 2.04], [8.04, 5.81, 4.04], [6.44, 3.76, 4.04], [8.04, 1.7, 4.05], [8.05, 3.33, 6.05], [6.44, 1.27, 6.06], [6.44, 5.41, 6.06], [8.04, 0.84, 8.07], [8.04, 4.98, 8.07], [6.45, 2.92, 8.08], [6.45, 4.55, 10.1], [8.05, 2.49, 10.1], [6.44, 0.43, 10.1], [6.47, 6.2, 12.12], [8.07, 4.15, 12.15], [6.44, 2.06, 12.14], [7.98, 5.75, 14.18], [6.42, 3.7, 14.17], [8.02, 1.64, 14.18], [6.4, 2.03, 16.21], [8.02, 4.13, 16.21], [6.4, 6.17, 16.25], [6.4, 0.4, 18.24], [8.01, 2.45, 18.25], [6.4, 4.51, 18.26], [6.41, 2.89, 20.26], [8.0, 4.94, 20.3], [8.01, 0.81, 20.27], [6.4, 5.38, 22.29], [6.41, 1.24, 22.29], [8.01, 3.3, 22.3], [8.02, 1.68, 24.3], [6.41, 3.74, 24.31], [8.02, 5.8, 24.31], [8.01, 0.03, 26.32], [6.41, 2.09, 26.33], [8.02, 4.17, 26.33], [11.25, 4.18, 2.02], [9.65, 2.1, 2.02], [11.26, 0.04, 2.04], [11.25, 5.81, 4.04], [9.65, 3.76, 4.04], [11.25, 1.7, 4.05], [11.25, 3.33, 6.04], [9.65, 1.27, 6.06], [9.65, 5.41, 6.06], [11.26, 0.84, 8.07], [11.26, 4.98, 8.06], [9.65, 2.92, 8.09], [9.66, 4.55, 10.08], [11.26, 2.48, 10.1], [9.65, 0.44, 10.1], [9.68, 6.22, 12.02], [11.25, 4.13, 12.13], [9.65, 2.05, 12.14], [11.24, 5.69, 14.16], [9.64, 3.68, 14.19], [11.24, 1.64, 14.18], [9.62, 2.03, 16.21], [11.23, 4.1, 16.23], [9.64, 6.1, 16.42], [9.61, 0.4, 18.24], [11.23, 2.44, 18.25], [9.62, 4.48, 18.3], [9.62, 2.88, 20.27], [11.24, 4.95, 20.3], [11.22, 0.81, 20.28], [9.62, 5.38, 22.28], [9.62, 1.24, 22.29], [11.23, 3.3, 22.3], [11.23, 1.68, 24.3], [9.62, 3.74, 24.31], [11.23, 5.8, 24.31], [11.22, 0.03, 26.32], [9.62, 2.09, 26.33], [11.23, 4.17, 26.33], [14.46, 4.18, 2.02], [12.86, 2.1, 2.02], [14.47, 0.04, 2.04], [14.47, 5.81, 4.04], [12.86, 3.76, 4.04], [14.47, 1.7, 4.05], [14.47, 3.33, 6.05], [12.86, 1.27, 6.06], [12.86, 5.41, 6.06], [14.46, 0.84, 8.06], [14.46, 4.98, 8.07], [12.85, 2.92, 8.08], [12.86, 4.55, 10.09], [14.46, 2.49, 10.09], [12.86, 0.43, 10.1], [12.87, 6.2, 12.1], [14.45, 4.15, 12.13], [12.85, 2.05, 12.14], [14.43, 5.76, 14.16], [12.84, 3.69, 14.17], [14.46, 1.67, 14.19], [12.83, 2.03, 16.22], [14.42, 4.13, 16.21], [12.8, 6.18, 16.2], [12.82, 0.4, 18.25], [14.43, 2.46, 18.25], [12.83, 4.51, 18.26], [12.83, 2.88, 20.26], [14.44, 4.95, 20.27], [14.43, 0.81, 20.28], [12.83, 5.38, 22.29], [12.83, 1.24, 22.29], [14.44, 3.3, 22.3], [14.44, 1.68, 24.3], [12.83, 3.74, 24.31], [14.44, 5.79, 24.31], [14.43, 0.03, 26.32], [12.84, 2.09, 26.33], [14.44, 4.17, 26.33], [1.19, 0.75, 14.64]]}, "run_times": ["search for forms and paths on the learned potential PET-MAD (211 atoms): 10,556 s on 16 vCPUs (AMD EPYC).", "r²SCAN relaxations of forms, paths and saddles in the DFT code, 27 runs (211 atoms): 78 to 4,154 s each on 16 vCPUs (AMD EPYC, Intel Xeon).", "search for forms and paths on the learned potential PET-MAD, 12 runs (82 to 211 atoms): 3 to 3,685 s each on 8 vCPUs (AMD EPYC, Intel Xeon).", "r²SCAN single point, with a search for lower electronic states, in the DFT code, 14 runs (210 to 433 atoms): 41 to 108 s each on one H100.", "PBEsol stresses of the perfect crystal, for its lattice, in the DFT code (3 atoms): 22 s on 16 vCPUs (AMD EPYC).", "PBEsol single point, with a search for lower electronic states, in the DFT code, 5 runs (211 to 433 atoms): 26 to 39 s each on one H100.", "RPBE stresses of the perfect crystal, for its lattice, in the DFT code (3 atoms): 25 s on 16 vCPUs (AMD EPYC).", "RPBE single point, with a search for lower electronic states, in the DFT code, 5 runs (211 to 433 atoms): 27 to 49 s each on one H100.", "r²SCAN single point, with a search for lower electronic states, in the DFT code, in which at least one calculation stopped for want of memory: 138 s on 16 vCPUs (AMD EPYC).", "PBEsol single point, with a search for lower electronic states, in the DFT code (210 atoms): 353 s on 16 vCPUs (AMD EPYC).", "RPBE single point, with a search for lower electronic states, in the DFT code (210 atoms): 600 s on 16 vCPUs (Intel Xeon).", "r²SCAN relaxations of forms, paths and saddles in the DFT code, 5 runs (82 atoms): 167 to 611 s each on 8 vCPUs (AMD EPYC, Intel Xeon).", "r²SCAN single point, with a search for lower electronic states, in the DFT code, 8 runs (81 to 82 atoms): 313 to 1,360 s each on 8 vCPUs (AMD EPYC, Intel Xeon).", "PBEsol single point, with a search for lower electronic states, in the DFT code, 4 runs (81 to 82 atoms): 125 to 681 s each on 8 vCPUs (AMD EPYC, Intel Xeon).", "RPBE single point, with a search for lower electronic states, in the DFT code, 4 runs (81 to 82 atoms): 126 to 342 s each on 8 vCPUs (AMD EPYC, Intel Xeon).", "r²SCAN relaxation (82 atoms): 91 s on 8 vCPUs (AMD EPYC).", "r²SCAN relaxation (433 atoms): 19 s on one H100."]}